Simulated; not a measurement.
{"property": "nucleation of a metal on a surface: a small cluster, flat against heaped", "metal": "In", "atoms": 3, "substrate": "bare TiC(100)", "series": ["In clusters on bare TiC(100), by the number of atoms", "Clusters of 3 atoms on bare TiC(100), by the metal", "Clusters of 3 In atoms, by the substrate"], "slab": "The slab was cut from the bulk crystal, with 4 atomic layers. The lowest 2 are held at the bulk's places. Its cell has 104 atoms. ", "method": "Plane-wave PAW DFT, with a dipole correction, a 3×3 k-mesh and 0.15 eV of Gaussian smearing, from which the energies are extrapolated to none. r²SCAN+rVV10 (cutoff 450 eV) chose the structures. RPBE (420 eV) and PBEsol (420 eV) relaxed those again wherever they give a value, with no wider search. All are on r²SCAN+rVV10's lattice. In the DFT code each final energy had a search for lower electronic states with collinear spins, which doesn't try every magnetic order. There is no spin–orbit, zero-point or thermal term, and no vibrations were calculated. The free atom is in each method's lowest state, which needn't be the real atom's.", "search": "The learned potentials PET-MAD-S v1.6.0 and PET-OMat-S v1.0.0 (with D3) and a third one relaxed 370 random, grown and altered starts, and any that split or came within 4.3 Å of its periodic image was dropped. r²SCAN+rVV10 at 450 eV on a 2×2 k-mesh shifted off Γ began to relax 13 of their low structures, and went on with 6, of which 3 had the full settings. A potential also chose some of the relaxations' steps, but every structure here ends on DFT's own forces (at most 0.06 eV/Å, or 0.08 in the other relaxed methods).", "definitions": "A cluster is heaped if an atom sits on top of others, or stands over 1.2 Å above one and clearly further from the slab, so an upright one counts. Any other is called flat, and can be tilted, puckered or even three-dimensional. Either may be a saddle. One under which a bond of the slab has parted counts apart, as reacted. Reactions, alloying and defects weren't searched for. But for their difference, the energies are of the lower of flat and heaped, and a positive binding is a gain.", "known_errors": "This method missed our own marks against measurements. In r²SCAN+rVV10, dimers' binding on metals had a median error of 47% (0.09 eV; always guessing the measured median gives 34%), too strong in 6 of 14, with the right sign in 10 of 11 changes over 0.1 eV. Lone atoms' binding, nearly all on metals, had a median error of 26% (0.53 eV; always guessing the measured median gives 15%), too strong in 21 of 26, with the right sign in 48 of 62 changes over 0.1 eV. Whether the flat cluster of six is the lower gave the observed wetting in 50 of 59 pairs, and wrongly said 'wets' in 9 and 'does not wet' in 0, while guessing that metals alone are wetted gets 50. No nitride, silica or passivated face was among these. A search of twice the effort from another seed, on 25 random pairs of this sort, ended over 0.1 eV lower for 8 of 129 structures and as much higher for 1 (by at most 1.2 eV, or 11% of that one's binding against free atoms). It found 6 forms that the first hadn't, and missed 3. With a denser mesh (and a metal one layer thicker) or a wider sheet, the binding per atom of 12 clusters of four against free atoms moved by at most 0.09 eV (2%). Heaped less flat moved by at most 0.11 eV (10% of its mean size), but for one case whose new search missed the lowest heap, by 2.0 eV.", "energies_eV": {"heaped less flat, for the whole cluster (positive if flat is lower)": {"r²SCAN+rVV10": 0.81, "RPBE": 0.64, "PBEsol": 0.76}, "binding per atom, against lone adatoms": {"r²SCAN+rVV10": 0.2, "RPBE": 0.13, "PBEsol": 0.26}, "binding of the last atom, against a lone adatom": {"r²SCAN+rVV10": 0.52, "RPBE": 0.41, "PBEsol": 0.6}, "binding per atom, against free atoms": {"r²SCAN+rVV10": 2.5, "RPBE": 1.77, "PBEsol": 2.53}}, "agreement_on_the_sign": {"heaped less flat, for the whole cluster (positive if flat is lower)": "all 3 methods agree", "binding per atom, against lone adatoms": "all 3 methods agree"}, "structures_in_r²SCAN+rVV10": {"surface_cell_ang": [[11.02, 0.0], [0.0, 11.02]], "flat": {"shape": "a line", "raised_atoms": 0, "distances_between_neighbours_ang": [3.15, 3.15], "each_atom's_nearest_in_the_slab_ang": ["C 2.79, C 2.80, Ti 2.90, Ti 3.01", "C 2.68, C 2.68, Ti 2.86, Ti 2.86", "C 2.79, C 2.80, Ti 2.90, Ti 3.01"], "heights_over_the_clean_slab's_highest_atom_but_H_ang": [2.38, 2.24, 2.38], "largest_move_of_a_slab_atom_but_H_ang": 0.06, "bader_charge_e": 0.66, "atoms'_Hirshfeld_moments_muB": [0.0, 0.0, 0.0], "moment_of_the_cell_muB": 0.0, "work_function_eV": 4.26, "binding_within_the_cluster_lifted_off_and_frozen_eV": 2.68, "binding_of_that_frozen_cluster_to_the_slab_eV": 4.81, "distance_to_its_periodic_image_ang": 6.8, "atoms_from_its_middle_ang": ["In -1.75 -2.61 0.05", "In 0.00 0.00 -0.10", "In 1.75 2.61 0.05"], "nearest_slab_atoms_ang": ["C 1.26 -0.84 -2.31", "C -1.27 0.84 -2.30", "C 2.96 1.71 -2.29", "C -2.97 -1.71 -2.29", "C -0.44 -3.39 -2.29", "C 0.43 3.39 -2.29", "Ti 0.85 1.28 -2.50", "Ti -0.86 -1.28 -2.50", "Ti 2.56 3.85 -2.44", "Ti -2.57 -3.85 -2.44"]}, "heaped": {"shape": "planar", "raised_atoms": 1, "distances_between_neighbours_ang": [2.98, 2.99, 3.04], "each_atom's_nearest_in_the_slab_ang": ["C 2.24", "C 2.24", "Ti 4.91"], "heights_over_the_clean_slab's_highest_atom_but_H_ang": [2.27, 2.27, 4.74], "largest_move_of_a_slab_atom_but_H_ang": 0.05, "bader_charge_e": 0.54, "atoms'_Hirshfeld_moments_muB": [0.2, 0.2, 0.1], "moment_of_the_cell_muB": 1.0, "work_function_eV": 4.07, "binding_within_the_cluster_lifted_off_and_frozen_eV": 3.07, "binding_of_that_frozen_cluster_to_the_slab_eV": 3.61, "distance_to_its_periodic_image_ang": 8.7, "atoms_from_its_middle_ang": ["In -1.13 1.04 -0.82", "In 1.39 -0.65 -0.82", "In -0.27 -0.40 1.65"], "nearest_slab_atoms_ang": ["C -1.16 1.05 -3.06", "C 1.42 -0.66 -3.06", "Ti -0.75 -1.12 -3.19", "Ti 1.01 1.51 -3.20", "Ti 3.55 -0.22 -3.19", "Ti -1.57 3.19 -3.20", "Ti 1.83 -2.80 -3.20", "Ti -3.29 0.62 -3.20"]}}, "lone_adatom": {"binding_against_the_free_atom_eV": {"r²SCAN+rVV10": 2.3, "RPBE": 1.63, "PBEsol": 2.28}, "in_r²SCAN+rVV10": {"each_atom's_nearest_in_the_slab_ang": ["C 2.34"], "heights_over_the_clean_slab's_highest_atom_but_H_ang": [2.42], "largest_move_of_a_slab_atom_but_H_ang": 0.08, "bader_charge_e": 0.46, "atoms'_Hirshfeld_moments_muB": [0.0], "moment_of_the_cell_muB": 0.0, "work_function_eV": 4.22}}, "free_atom's_unpaired_electrons": {"r²SCAN+rVV10": 1.0, "RPBE": 1.0, "PBEsol": 1.0}, "clean_slab_in_r²SCAN+rVV10": {"work_function_eV": 4.5}, "other_runs": "Those of the lone adatom, the clean slab and the other references are in this pair's record of two atoms, and each smaller cluster's in its own.", "run_times": ["relaxations with a learned potential, and not DFT, 3 runs (107 atoms): 1 to 11 s each on one shared H100.", "search for a cluster's structures on the learned potential PET-MAD-S v1.6.0 (107 atoms): 389 s on 8 vCPUs (AMD EPYC).", "search for a cluster's structures on the learned potential PET-OMat-S v1.0.0 (107 atoms): 371 s on 8 vCPUs (AMD EPYC).", "r²SCAN+rVV10 points of a first look at a cluster, in the DFT code, 6 runs (107 atoms): 10 to 14 s each on one H100.", "r²SCAN+rVV10 points of a first look at a cluster (first steps chosen on PET-MAD-S v1.6.0, corrected to them), in the DFT code, 3 runs (107 atoms): 17 to 20 s each on one H100.", "r²SCAN+rVV10 points of a first look at a cluster (first steps chosen on PET-OMat-S v1.0.0, corrected to them), in the DFT code, 4 runs (107 atoms): 16 to 34 s each on one H100.", "r²SCAN+rVV10 points that relax a cluster (first steps chosen on PET-MAD-S v1.6.0, corrected to them), in the DFT code (107 atoms): 23 s on one H100.", "r²SCAN+rVV10 points that relax a cluster (first steps chosen on PET-OMat-S v1.0.0, corrected to them), in the DFT code (107 atoms): 37 s on one H100.", "r²SCAN+rVV10 points that relax a cluster, with the search for lower states (first steps chosen on PET-OMat-S v1.0.0, corrected to them), in the DFT code, 2 runs (107 atoms): 41 to 47 s each on one H100.", "r²SCAN+rVV10 points that relax a cluster, with the search for lower states (first steps chosen on PET-MAD-S v1.6.0, corrected to them), in the DFT code (107 atoms): 126 s on one H100.", "RPBE points that relax a cluster, with the search for lower states (first steps chosen on PET-OMat-S v1.0.0, corrected to them), in the DFT code (107 atoms): 32 s on one H100.", "PBEsol points that relax a cluster, with the search for lower states (first steps chosen on PET-OMat-S v1.0.0, corrected to them), in the DFT code (107 atoms): 28 s on one H100.", "r²SCAN+rVV10 single points of a cluster lifted off its slab, with the search for lower states, in the DFT code, 2 runs (3 atoms): 14 s each on one H100.", "RPBE points that relax a cluster, with the search for lower states (first steps chosen on PET-MAD-S v1.6.0, corrected to them), in the DFT code (107 atoms): 51 s on one H100.", "PBEsol points that relax a cluster, with the search for lower states (first steps chosen on PET-MAD-S v1.6.0, corrected to them), in the DFT code (107 atoms): 42 s on one H100."]}